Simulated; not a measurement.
{"film": "amorphous In–Si–Zn oxide (In:Si:Zn = 3:1:2)", "defect": "one H in an oxygen vacancy", "series": "Single H atoms in oxygen vacancies in amorphous In–Si–Zn oxide (In:Si:Zn = 3:1:2), from site to site", "method": "Plane-wave PAW DFT in our DFT code, at the one k-point (¼, ¼, ¼) and at the film's own fixed lattice. r²SCAN found the structures, with the middle of a smooth cutoff at 330 eV in the searches and then at 540 eV. HSE06, DD-PBE0 and HISS are single points at those structures, at 510 eV. DD-PBE0 has 1/ε∞ = 0.282 of exact exchange, by the film's calculated ε∞, and HISS is a double range-separated hybrid. An even number of electrons was relaxed without spin, and then tested for a lower magnetic state in r²SCAN, but in the hybrids only at saddles with a narrow gap. \"HSE06, relaxed\" is no single point, but has each structure converged again in HSE06. At each charge DFT relaxed starting structures about the site, and for a full shell that stayed there a learned potential proposed more. The lowest form at the site was taken, which needn't be the lowest in the cell. Where hops were searched, it then settled, step by step, into any lower minimum that it reaches with its electrons kept, either over less than 0.2 eV or, if that minimum is no hop away, by a way no higher than its lowest hop. Values are for the settled form unless they say otherwise. Only forms with the H on metal were searched, and a hydroxyl beside trapped electrons may lie lower, as one did by 1.1 eV in r²SCAN in a cell of amorphous SnO₂. Further electrons count as the defect's if a metal within 4.2 Å of the H has a good share of them, so their trap may be a new bond beside it. Some starts at −1 moved metals, an O or the H by 1 to 3 Å to make room for one, and how fast such a form arises is unknown. The learned potential followed up only the first round of those starts, and only where that gave a new or lower form. A hop moves an O or H by over 1.5 Å to another site, or changes what an H is bonded to. It keeps any trapped electrons at every minimum and saddle on its way, and in r²SCAN has a barrier back of at least 0.15 eV. Its barrier is r²SCAN's highest saddle over the start, with no zero-point energy or correction for images. Where it has several, those within 0.1 eV of that one were tested too, and some lower ones, as where its prefactor is large. Its rate adds the waiting time over any of them that lengthens the wait by a quarter or more in some method. An untested one may still be the slowest. A rate is along that one way, and counts no time in any minimum but the start. A hop's end may fall further. A single hop may be undone, so these aren't the activation energies of diffusion. Climbing-image nudged elastic bands (NEBs) ran towards the likeliest neighbouring minima. A saddle was sought at each hump, and any that converged was relaxed down both sides, until saddles, or NEBs with no hump, joined the two ends, or a few rounds had run. The lowest hops found are given, with each sort of end in turn. Rates are from harmonic transition-state theory with quantum modes and no thermal expansion, times Skodje and Truhlar's tunnelling factor for a parabolic barrier. A prefactor is one saddle's rate divided by exp(−barrier/kT), so it includes the zero-point energy, which the barrier leaves out. Every method's rate has r²SCAN's prefactor, in which any other mode within 15 cm⁻¹ of zero counts as 15. The modes are the whole cell's, at the lower cutoff. Structures and charges are r²SCAN's. A metal counts as bonded to O and to H within 2.65 and 2.45 Å for In, 2.15 and 1.95 Å for Si and 2.5 and 2.25 Å for Zn. A bond to O is broken or made if it passes that by 0.15 Å on both sides. Coordinates are in Å from the O, the vacant site, the H or the middle of two H.", "film's_making": "The film is modelled by 6 cubic and periodic cells of 145 atoms, with no surface and no hydrogen of their own. They're fully oxidised (In at +3, Si at +4, Zn at +2), so no cation dopes them, and they have no carriers. A learned potential cooled each from a melt, at 30 K/ps from 1,900 to 700 K, at no pressure. Its cations began mixed at random, and cells so small can't show whether they would separate. r²SCAN relaxed the cells to zero pressure, though a cube keeps a shear stress, mostly of 1 to 2 GPa, and aged them: it put a vacancy (neutral, and +2) or a proton at each O, or a hydride beside each metal atom, relaxed, undid that and relaxed again, and kept forms that were over 0.04 eV lower with no O–O or metal–metal bond. A wider search can still find lower ones. A sputtered or ALD film isn't made so, and its structure may differ.", "known_errors": "A random sample of defects was repeated, across some tens of amorphous oxides of In or Sn with various other cations. At the same structures, 55 r²SCAN barriers differed in VASP by 0.04 eV (root mean square; 5% of their mean). Against the RPA at the same structures, 227 barriers differed by 14% of their mean in r²SCAN, 8% in HSE06, 7% in DD-PBE0 and 18% in HISS (root mean squares). On average r²SCAN's were 7% lower, and HISS's 7% higher. The following tests are of the same methods in amorphous In–Ga–Zn oxides, and not in this film. At 34 sites r²SCAN's search was repeated with twice the effort and another seed. Of their 50 lowest barriers, 37 stayed within 0.05 eV. The rest moved by a median of 24%, and three several-fold, mostly as the defect began in another form. At the full cutoff and with opposite finite differences, 12 hops' r²SCAN prefactors moved by 0.08 of a decade (root mean square; 20%), but the harmonic approximation itself wasn't tested. Converged again in cells eight times as large, in r²SCAN at the lower cutoff, 61 barriers moved by 0.10 eV (root mean square; 12% of their mean), and most where the defect rearranges the film widely. Nine more had saddles whose filled level lay over r²SCAN's conduction edge or within 0.3 eV of it, and at least four of those ionised. Even with their electrons kept at the defect, the nine fell by 25% on average (17% in HSE06 at those structures), and two by over 75%.", "lab_check": "Nothing that this method gives for defects in this film has been checked against measurements. Against six measured amorphous oxides with Sn or Mg, HSE06's gaps were on average 31% too narrow, and HISS's and DD-PBE0's 12 and 15% off (root mean squares). What follows is of the same method in oxides of In, Ga and Zn alone. We found no measured barrier or rate that is known to be this defect's, so these values are unchecked. Models of films' anneals and transistors' drift that were built on like calculations have missed their tests against measurements.", "cell": {"atoms": "In30 Si10 Zn20 O85", "side_Å": 12.33, "film's_density_g/cm³": 5.81}, "site": "cell 2, site 104 (In3Zn), an O that was chosen at random, apart from its cell's others", "charges": [{"charge": "+1", "start": {"vacant_O_site_in_the_perfect_film": {"its_metals_(and_how_many_O_each_has)": "Zn at 2.00 Å (4 O), In at 2.04 Å (4 O), In at 2.21 Å (6 O), In at 2.22 Å (6 O)", "Bader_charge_e": -1.28, "electron's_potential_energy_over_the_mean_at_O_eV": -0.11}, "hydrogen_is": "H on metal", "hydrogen": [{"nearest_O_Å": 2.547, "its_metals": "In at 1.79 Å (3 O), In at 2.07 Å (5 O)", "Bader_charge_e": -0.41}]}, "search": "36 relaxations at neighbouring places, 33 NEBs and 46 saddles", "hops": [{"hop": "from H on metal to a hydroxyl", "saddles_on_the_way": 1, "H_moves_Å": [2.02], "film's_change": {"furthest_move": "O by 0.59 Å", "move_over_0.5_Å": "1 O", "bonds_broken": "1 Zn–O"}, "saddle": {"its_unstable_mode_moves_most": "H", "hydrogen": [{"nearest_O_Å": 1.502, "its_metals": "In at 2.00 Å (3 O)", "Bader_charge_e": -0.01}], "atoms_within_3.5_Å_of_the_moving_H_xyz": "H 0.00 0.00 0.00; O 0.46 -0.59 -1.30; In -0.68 1.23 1.43; In -1.62 -0.42 -1.86; Zn 1.77 -1.76 -0.35; O -1.59 1.58 -1.25; In -1.42 -1.97 1.00; O 2.88 -0.29 0.49; O 0.41 -2.91 0.43; Zn 1.53 0.13 -2.75; O -1.82 -2.41 -1.08; O -0.67 -1.37 2.83; O 0.60 2.86 1.77", "imaginary_wavenumber_cm⁻¹": 1156}, "end": {"hydrogen_is": "a hydroxyl", "hydrogen": [{"nearest_O_Å": 0.972, "next_O_Å": 2.49, "between_those_O_Å": 2.99, "nearest_O's_metals": "Zn at 1.97 Å (4 O), Zn at 2.12 Å (4 O), In at 2.38 Å (5 O)", "Bader_charge_e": 0.56}], "trapped_electrons": {"of_the_highest_filled_level": "In with 3 O has 24% (and gains 0.70 e), In with 5 O has 13% (and gains 0.40 e)", "closest_of_those_metals": "In–In at 3.00 Å, against 3.70 in the perfect film"}}, "end_over_the_start_eV": {"r²SCAN": -0.41, "HSE06": -0.41, "DD-PBE0": -0.37, "HISS": -0.17, "HSE06, relaxed": -0.41}, "barrier_eV": {"r²SCAN": 0.87, "HSE06": 0.96, "DD-PBE0": 1.02, "HISS": 1.23, "HSE06, relaxed": 0.97}, "barrier's_range_across_methods": {"eV": 0.36, "percent_of_their_mean": 35}, "zero-point_change_eV": -0.09, "rates": {"100 °C": {"prefactor_THz": 570.0, "log10_of_the_rate_per_second": {"r²SCAN": 3.0, "HSE06": 1.8, "DD-PBE0": 1.0, "HISS": -1.8, "HSE06, relaxed": 1.7}, "range_in_decades": 4.8, "H's_rate_over_D's": 3.3}, "250 °C": {"prefactor_THz": 200.0, "log10_of_the_rate_per_second": {"r²SCAN": 5.9, "HSE06": 5.0, "DD-PBE0": 4.5, "HISS": 2.5, "HSE06, relaxed": 5.0}, "range_in_decades": 3.4, "H's_rate_over_D's": 2.1}, "400 °C": {"prefactor_THz": 130.0, "log10_of_the_rate_per_second": {"r²SCAN": 7.6, "HSE06": 6.9, "DD-PBE0": 6.5, "HISS": 4.9, "HSE06, relaxed": 6.9}, "range_in_decades": 2.7, "H's_rate_over_D's": 1.8}}}, {"hop": "from H on metal to a hydroxyl", "saddles_on_the_way": 1, "H_moves_Å": [2.49], "film's_change": {"furthest_move": "Zn by 1.33 Å", "move_over_0.5_Å": "2 Zn and 1 O", "bonds_broken": "3 Zn–O", "bonds_made": "2 Zn–O"}, "saddle": {"its_unstable_mode_moves_most": "H", "hydrogen": [{"nearest_O_Å": 1.436, "next_O_Å": 2.44, "between_those_O_Å": 2.72, "nearest_O's_metals": "Zn at 1.94 Å (4 O), Zn at 2.00 Å (4 O), In at 2.11 Å (5 O)", "its_metals": "In at 2.00 Å (3 O), In at 2.27 Å (5 O)", "Bader_charge_e": 0.04}], "atoms_within_3.5_Å_of_the_moving_H_xyz": "H 0.00 0.00 0.00; O 0.41 -1.37 -0.11; In -0.94 1.70 0.49; In -1.70 -1.50 0.00; O -1.26 -0.74 1.95; Zn 1.64 -1.03 -1.56; O 2.73 0.34 -0.58; O 0.29 -0.65 -2.97; Si -0.33 0.02 3.05; In 2.85 0.16 1.45; O 1.31 -0.27 2.94; O -0.56 1.59 2.83; Zn 1.24 -3.01 0.67; O -1.70 2.03 -2.16; In -1.83 0.11 -2.89; O -1.93 -1.90 -2.13", "imaginary_wavenumber_cm⁻¹": 1251}, "end": {"hydrogen_is": "a hydroxyl", "hydrogen": [{"nearest_O_Å": 0.973, "next_O_Å": 1.85, "between_those_O_Å": 2.58, "nearest_O's_metals": "Zn at 1.97 Å (4 O), Zn at 2.00 Å (4 O), In at 2.29 Å (5 O)", "Bader_charge_e": 0.58}], "trapped_electrons": {"of_the_highest_filled_level": "In with 3 O has 26% (and gains 0.71 e), In with 5 O has 13% (and gains 0.39 e)", "closest_of_those_metals": "In–In at 2.99 Å, against 3.70 in the perfect film"}}, "end_over_the_start_eV": {"r²SCAN": -0.17, "HSE06": -0.16, "DD-PBE0": -0.09, "HISS": 0.24, "HSE06, relaxed": -0.16}, "barrier_eV": {"r²SCAN": 1.18, "HSE06": 1.32, "DD-PBE0": 1.41, "HISS": 1.76, "HSE06, relaxed": 1.32}, "barrier's_range_across_methods": {"eV": 0.58, "percent_of_their_mean": 42}, "zero-point_change_eV": -0.13, "rates": {"100 °C": {"prefactor_THz": 5000.0, "log10_of_the_rate_per_second": {"r²SCAN": -0.2, "HSE06": -2.1, "DD-PBE0": -3.4, "HISS": -8.1, "HSE06, relaxed": -2.1}, "range_in_decades": 7.9, "H's_rate_over_D's": 3.7}, "250 °C": {"prefactor_THz": 1300.0, "log10_of_the_rate_per_second": {"r²SCAN": 3.7, "HSE06": 2.4, "DD-PBE0": 1.5, "HISS": -1.9, "HSE06, relaxed": 2.4}, "range_in_decades": 5.6, "H's_rate_over_D's": 2.2}, "400 °C": {"prefactor_THz": 780.0, "log10_of_the_rate_per_second": {"r²SCAN": 6.1, "HSE06": 5.0, "DD-PBE0": 4.3, "HISS": 1.7, "HSE06, relaxed": 5.0}, "range_in_decades": 4.4, "H's_rate_over_D's": 1.8}}}, {"hop": "from H on metal to a hydroxyl", "saddles_on_the_way": 2, "H_moves_Å": [2.26], "film's_change": {"furthest_move": "Zn by 1.67 Å", "move_over_0.5_Å": "4 Zn, 2 O and 1 In", "bonds_broken": "2 In–O and 3 Zn–O", "bonds_made": "3 In–O and 2 Zn–O"}, "saddle": {"its_unstable_mode_moves_most": "H", "hydrogen": [{"nearest_O_Å": 1.45, "next_O_Å": 2.68, "between_those_O_Å": 3.03, "nearest_O's_metals": "In at 2.10 Å (5 O), In at 2.14 Å (5 O), In at 2.29 Å (6 O)", "its_metals": "Zn at 1.95 Å (3 O), In at 2.02 Å (4 O)", "Bader_charge_e": -0.06}], "atoms_within_3.5_Å_of_the_moving_H_xyz": "H 0.00 0.00 0.00; O -0.93 0.52 -0.98; Zn 1.33 -1.41 0.15; In -0.19 0.33 1.98; In -1.44 -1.47 -1.41; O 0.69 -1.93 -1.73; O -2.14 0.93 1.93; O 1.16 1.92 2.17; In -0.32 2.00 -2.41; In -2.79 1.45 -0.03; O 1.59 0.98 -2.75; O -0.31 -1.92 2.79; O -3.40 -0.64 -0.47", "imaginary_wavenumber_cm⁻¹": 1234}, "end": {"hydrogen_is": "a hydroxyl", "hydrogen": [{"nearest_O_Å": 0.974, "next_O_Å": 2.75, "between_those_O_Å": 2.99, "nearest_O's_metals": "In at 2.18 Å (5 O), In at 2.19 Å (6 O), In at 2.41 Å (6 O)", "Bader_charge_e": 0.55}], "trapped_electrons": {"of_the_highest_filled_level": "In with 3 O has 16% (and gains 0.70 e), Zn with 3 O has 14% (and gains 0.42 e)", "closest_of_those_metals": "In–Zn at 2.74 Å, against 3.56 in the perfect film"}}, "end_over_the_start_eV": {"r²SCAN": 0.42, "HSE06": 0.33, "DD-PBE0": 0.38, "HISS": 0.63, "HSE06, relaxed": 0.32}, "barrier_eV": {"r²SCAN": 1.41, "HSE06": 1.41, "DD-PBE0": 1.49, "HISS": 1.79, "HSE06, relaxed": 1.39}, "barrier's_range_across_methods": {"eV": 0.39, "percent_of_their_mean": 26}, "zero-point_change_eV": -0.09, "rates": {"100 °C": {"prefactor_THz": 1600.0, "log10_of_the_rate_per_second": {"r²SCAN": -3.9, "HSE06": -3.9, "DD-PBE0": -4.9, "HISS": -8.9, "HSE06, relaxed": -3.6}, "range_in_decades": 5.3, "H's_rate_over_D's": 3.5}, "250 °C": {"prefactor_THz": 530.0, "log10_of_the_rate_per_second": {"r²SCAN": 1.1, "HSE06": 1.1, "DD-PBE0": 0.4, "HISS": -2.5, "HSE06, relaxed": 1.3}, "range_in_decades": 3.8, "H's_rate_over_D's": 2.1}, "400 °C": {"prefactor_THz": 360.0, "log10_of_the_rate_per_second": {"r²SCAN": 4.0, "HSE06": 4.0, "DD-PBE0": 3.4, "HISS": 1.2, "HSE06, relaxed": 4.1}, "range_in_decades": 3.0, "H's_rate_over_D's": 1.8}}}]}], "note_on_the_runs": "A run of rough relaxations has up to four, with the time of all and the steps of the longest.", "run_times": ["rough r²SCAN relaxations of a search, in our DFT code, 9 runs (145 atoms): 310 to 2,101 s each on 4 vCPUs (AMD EPYC, Intel Xeon).", "rough r²SCAN bands, with their saddles and descents, in our DFT code, 33 runs (145 atoms): 133 to 5,175 s each on 4 vCPUs (AMD EPYC, Intel Xeon).", "r²SCAN saddle search and single point, in our DFT code, 3 runs (145 atoms): 194 to 204 s each on 8 vCPUs (AMD EPYC).", "single points in HSE06, DD-PBE0, HISS, with the search for lower states, in our DFT code, 5 runs (145 atoms): 35 to 59 s each on one H100.", "HSE06 saddle search and single point, in our DFT code, 2 runs (145 atoms): 536 to 867 s each on 16 vCPUs (AMD EPYC, Intel Xeon).", "r²SCAN relaxation and single point, in our DFT code, 3 runs (145 atoms): 143 to 370 s each on 8 vCPUs (AMD EPYC, Intel Xeon).", "HSE06 relaxation and single point, in our DFT code, 3 runs (145 atoms): 21 to 38 s each on one H100.", "the whole cell's rough r²SCAN force constants, by finite differences, in our DFT code, 3 runs (145 atoms): 118 to 144 s each on one H100.", "single points in HSE06, DD-PBE0, HISS, with the search for lower states, in our DFT code (145 atoms): 1,254 s on 16 vCPUs (Intel Xeon).", "the whole cell's rough r²SCAN force constants, by finite differences, in our DFT code (145 atoms): 2,403 s on 16 vCPUs (AMD EPYC).", "HSE06 saddle search and single point, in our DFT code (145 atoms): 25 s on one H100."]}